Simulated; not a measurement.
{"series": "Core-level shifts of the host's atoms around a guest on a site of O next to an interstitial H in Hf₀.₅Zr₀.₅O₂ in hafnia's polar orthorhombic form, with Hf and Zr in alternate (001) planes", "what_changes": "the guest and the charge, and with them at times the shape or the kind of site", "about": "These values are gathered from the members' own records, and the series may have further members that aren't given here. A pair of members is compared in the methods that have both. The methods disagree on it if two put it in opposite orders, each by more than any stated margin, and it's otherwise too close to tell if one is within that margin. Signs are counted likewise. A percentage is null where the mean size is within the margin. Agreement between methods doesn't show that they're right.", "quantities": [{"quantity": "the Zr 3d shift of the defect's own Zr, or else of the one whose bonds it changes most, or if our count of bonds finds none, of the one within 5.5 Å that has the largest initial-state shift, against its own site in the perfect crystal (or, if it's on none, the mean of the sites), in eV", "methods_and_checks": ["Each is a ΔSCF shift in VASP, with a whole core hole, on r²SCAN's structure in a cell of 144 sites, and is positive for a higher binding energy. A small v is a vacancy. This method missed its lab check: r²SCAN's shifts of hosts' atoms were a mean 56% off those measured for the same bonds at surfaces, at interfaces and in films, mostly too large at charged defects and too small at neutral ones, and its shifts of guests were 89% off. That of Si–H in silicon had the wrong sign, and no metal's line was checked."], "members": [{"member": "C_O–H_i(+1)", "note": "The Zr is on or near a site of its own, 2.1 Å from the nearest part of the defect, and has 6 O at 2.03 to 2.27 Å and 1 C at 2.12 Å. The site of O that holds C is of kind 4 of 4, which has 2 Zr at 2.04 to 2.16 Å and 1 Hf at 2.13 Å in the perfect crystal.", "r²SCAN": -0.8, "HSE06": -0.86, "PBEsol": -0.74}, {"member": "C_O–H_i(+3)", "note": "The Zr is on or near a site of its own, 2.3 Å from the nearest part of the defect, and has 6 O at 2.01 to 2.28 Å, 1 H at 2.42 Å and 1 C at 2.54 Å. The empty site of O is of kind 4 of 4, which has 2 Zr at 2.04 to 2.16 Å and 1 Hf at 2.13 Å in the perfect crystal.", "r²SCAN": 0.87, "HSE06": 0.92, "PBEsol": 0.82}, {"member": "F_O–H_i(-2)", "note": "The Zr is on or near a site of its own, 1.9 Å from the nearest part of the defect, and has 1 H at 1.92 Å, 6 O at 2.16 to 2.88 Å and 1 F at 2.24 Å. The site of O that holds F is of kind 4 of 4, which has 2 Zr at 2.04 to 2.16 Å and 1 Hf at 2.13 Å in the perfect crystal.", "r²SCAN": -1.96, "HSE06": -2.22, "PBEsol": -1.72}, {"member": "F_O–H_i(0)", "note": "The Zr is on or near a site of its own, 2.1 Å from the nearest part of the defect, and has 6 O at 2.05 to 2.35 Å, 1 H at 2.06 Å and 1 F at 2.52 Å. The site of O that holds F is of kind 4 of 4, which has 2 Zr at 2.04 to 2.16 Å and 1 Hf at 2.13 Å in the perfect crystal.", "r²SCAN": -0.14, "HSE06": -0.15, "PBEsol": -0.14}], "agreement": {"margin": 0.1, "all methods": {"on_each_member's_sign": {"agree": 4, "disagree": 0}, "on_each_pair's_order": {"agree": 6, "disagree": 0}}, "HSE06 against r²SCAN": {"on_each_member's_sign": {"agree": 4, "disagree": 0}, "on_each_pair's_order": {"agree": 6, "disagree": 0}, "mean_difference": -0.07, "mean_absolute_difference_as_percent_of_the_mean_size": 10.1, "mean_absolute_difference_in_changes_between_members_as_percent_of_their_mean_size": 10.7}, "PBEsol against r²SCAN": {"on_each_member's_sign": {"agree": 4, "disagree": 0}, "on_each_pair's_order": {"agree": 6, "disagree": 0}, "mean_difference": 0.0625, "mean_absolute_difference_as_percent_of_the_mean_size": 9.3, "mean_absolute_difference_in_changes_between_members_as_percent_of_their_mean_size": 10.2}}}, {"quantity": "the O 1s shift of any O that is bonded to H, or else of the defect's own O, or else of the one whose bonds it changes most, or if our count of bonds finds none, of the one within 5.5 Å that has the largest initial-state shift, against its own site in the perfect crystal (or, if it's on none, the mean of the sites), in eV", "methods_and_checks": ["Each is a ΔSCF shift in VASP, with a whole core hole, on r²SCAN's structure in a cell of 144 sites, and is positive for a higher binding energy. A small v is a vacancy. This method missed its lab check: r²SCAN's shifts of hosts' atoms were a mean 56% off those measured for the same bonds at surfaces, at interfaces and in films, mostly too large at charged defects and too small at neutral ones, and its shifts of guests were 89% off. That of Si–H in silicon had the wrong sign, and no metal's line was checked."], "members": [{"member": "C_O–H_i(+1)", "note": "The O is on or near a site of its own, 1.5 Å from the nearest part of the defect, and has 1 C at 1.55 Å, 2 Zr at 2.16 to 2.27 Å and 1 Hf at 2.34 Å. The site of O that holds C is of kind 4 of 4, which has 2 Zr at 2.04 to 2.16 Å and 1 Hf at 2.13 Å in the perfect crystal.", "r²SCAN": 1.7, "HSE06": 1.73, "PBEsol": 1.69}, {"member": "C_O–H_i(+3)", "note": "The O is on or near a site of its own, 1.4 Å from the nearest part of the defect, and has 1 C at 1.45 Å, 2 Zr at 2.20 to 2.28 Å and 1 Hf at 2.36 Å. The empty site of O is of kind 4 of 4, which has 2 Zr at 2.04 to 2.16 Å and 1 Hf at 2.13 Å in the perfect crystal.", "r²SCAN": 2.69, "HSE06": 2.76, "PBEsol": 2.6}, {"member": "C_O–H_i(-1)", "note": "The O is on or near a site of its own, 2.3 Å from the nearest part of the defect, and has 2 Hf at 2.08 to 2.21 Å, 2 Zr at 2.19 to 2.33 Å and 1 C at 2.62 Å. It was chosen for its initial-state shift. The site of O that holds C is of kind 1 of 4, which has 2 Hf at 2.12 to 2.24 Å and 2 Zr at 2.15 to 2.26 Å in the perfect crystal.", "r²SCAN": -0.42, "HSE06": -0.43, "PBEsol": -0.38}, {"member": "C_O–H_i(-3)", "note": "The O is on or near a site of its own, 2.2 Å from the nearest part of the defect, and has 2 Hf at 2.05 to 2.30 Å, 2 Zr at 2.18 to 2.35 Å and 3 O at 2.47 to 2.52 Å. The site of O that holds C is of kind 2 of 4, which has 2 Hf at 2.13 to 2.25 Å and 2 Zr at 2.13 to 2.26 Å in the perfect crystal.", "r²SCAN": -0.57, "HSE06": -0.57, "PBEsol": -0.49}, {"member": "F_O–H_i(-2)", "note": "The O is on or near a site of its own, 2.7 Å from the nearest part of the defect, and has 2 Hf at 2.05 to 2.14 Å and 2 Zr at 2.06 to 2.88 Å. The site of O that holds F is of kind 4 of 4, which has 2 Zr at 2.04 to 2.16 Å and 1 Hf at 2.13 Å in the perfect crystal.", "r²SCAN": -0.66, "HSE06": -0.7, "PBEsol": -0.64}, {"member": "F_O–H_i(0)", "note": "The O is on or near a site of its own, 4.3 Å from the nearest part of the defect, and has 2 Zr at 2.14 to 2.15 Å and 2 Hf at 2.16 to 2.27 Å. It was chosen for its initial-state shift. The site of O that holds F is of kind 4 of 4, which has 2 Zr at 2.04 to 2.16 Å and 1 Hf at 2.13 Å in the perfect crystal. Another O's initial-state shift in r²SCAN is the other way, -0.20 eV against this one's +0.22.", "r²SCAN": 0.23, "HSE06": 0.24, "PBEsol": 0.22}], "agreement": {"margin": 0.1, "all methods": {"on_each_member's_sign": {"agree": 6, "disagree": 0}, "on_each_pair's_order": {"agree": 14, "disagree": 0, "too_close_to_tell": 1}}, "HSE06 against r²SCAN": {"on_each_member's_sign": {"agree": 6, "disagree": 0}, "on_each_pair's_order": {"agree": 14, "disagree": 0, "too_close_to_tell": 1}, "mean_difference": 0.01, "mean_absolute_difference_as_percent_of_the_mean_size": 2.6, "mean_absolute_difference_in_changes_between_members_as_percent_of_their_mean_size": 2.8}, "PBEsol against r²SCAN": {"on_each_member's_sign": {"agree": 6, "disagree": 0}, "on_each_pair's_order": {"agree": 14, "disagree": 0, "too_close_to_tell": 1}, "mean_difference": 0.005, "mean_absolute_difference_as_percent_of_the_mean_size": 4.0, "mean_absolute_difference_in_changes_between_members_as_percent_of_their_mean_size": 4.3}}}, {"quantity": "the Hf 4f shift of the defect's own Hf, or else of the one whose bonds it changes most, or if our count of bonds finds none, of the one within 5.5 Å that has the largest initial-state shift, against its own site in the perfect crystal (or, if it's on none, the mean of the sites), in eV", "methods_and_checks": ["Each is a ΔSCF shift in VASP, with a whole core hole, on r²SCAN's structure in a cell of 144 sites, and is positive for a higher binding energy. A small v is a vacancy. This method missed its lab check: r²SCAN's shifts of hosts' atoms were a mean 56% off those measured for the same bonds at surfaces, at interfaces and in films, mostly too large at charged defects and too small at neutral ones, and its shifts of guests were 89% off. That of Si–H in silicon had the wrong sign, and no metal's line was checked. In our tests on a few gas molecules, this PAW file for Hf, with its frozen core, made Hf 4f shifts from the HfO₂ molecule's line about 0.3 eV (19%) larger than all-electron ΔSCF's in PySCF."], "members": [{"member": "C_O–H_i(-1)", "note": "The Hf is on or near a site of its own, 2.2 Å from the nearest part of the defect, and has 6 O at 2.04 to 2.27 Å, 1 C at 2.18 Å and 1 H at 2.18 Å. The site of O that holds C is of kind 1 of 4, which has 2 Hf at 2.12 to 2.24 Å and 2 Zr at 2.15 to 2.26 Å in the perfect crystal.", "r²SCAN": -0.73, "HSE06": -0.76, "PBEsol": -0.68}, {"member": "C_O–H_i(-3)", "note": "The Hf is on or near a site of its own, 2.0 Å from the nearest part of the defect, and has 1 H at 2.03 Å, 1 C at 2.10 Å and 6 O at 2.11 to 2.50 Å. The site of O that holds C is of kind 2 of 4, which has 2 Hf at 2.13 to 2.25 Å and 2 Zr at 2.13 to 2.26 Å in the perfect crystal.", "r²SCAN": -1.47, "HSE06": -1.52, "PBEsol": -1.37}], "agreement": {"margin": 0.1, "all methods": {"on_each_member's_sign": {"agree": 2, "disagree": 0}, "on_each_pair's_order": {"agree": 1, "disagree": 0}}, "HSE06 against r²SCAN": {"on_each_member's_sign": {"agree": 2, "disagree": 0}, "on_each_pair's_order": {"agree": 1, "disagree": 0}, "mean_difference": -0.04, "mean_absolute_difference_as_percent_of_the_mean_size": 3.6, "mean_absolute_difference_in_changes_between_members_as_percent_of_their_mean_size": 2.7}, "PBEsol against r²SCAN": {"on_each_member's_sign": {"agree": 2, "disagree": 0}, "on_each_pair's_order": {"agree": 1, "disagree": 0}, "mean_difference": 0.075, "mean_absolute_difference_as_percent_of_the_mean_size": 6.8, "mean_absolute_difference_in_changes_between_members_as_percent_of_their_mean_size": 6.8}}}]}